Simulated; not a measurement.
{"series": "Adsorption of the compounds MMe3 on Ge(100)-(2×1), with one SH and one H on each dimer, and every SH on the same side of the row", "what_changes": "the central atom M", "about": "These values are gathered from the members' own records, and the series may have further members that aren't given here. A pair of members is compared in the methods that have both. The methods disagree on it if two put it in opposite orders, each by more than any stated margin, and it's otherwise too close to tell if one is within that margin. Signs are counted likewise. A percentage is null where the mean size is within the margin. Agreement between methods doesn't show that they're right.", "quantities": [{"quantity": "adsorption energy, in eV", "methods_and_checks": ["Plane-wave PAW DFT, with one adsorbate in a periodic slab's cell. A learned potential proposed the poses, r²SCAN+rVV10 relaxed the best, and the other functionals took its lowest structure, which they relaxed again on metals and left as it was elsewhere, so another form may be lower in them. Each value is for the lowest structure found in which the adsorbate stays whole, counted from the clean slab and the free adsorbate, and is negative for binding. A member that reacted in every start, or in effect in its lowest structure, is missing. Reactions weren't searched for and no barrier was calculated, so a member with no remark on a lower product may be only metastable too. Members can also differ in their cell, as each one's coverage shows, and unlike surfaces in their slab's thickness and in how fully they're ended."], "members": [{"member": "AlMe3", "note": "0.8 per nm²; Al bonded to the surface's S at 2.53 Å; counted from the monomer, though its vapour can be largely dimers; the search also met a lower product of a reaction, at -0.97 eV in r²SCAN+rVV10; its class is unchecked against measurements", "r²SCAN+rVV10": -0.79, "rev-vdW-DF2": -0.69, "RPBE-D3": -0.72, "HSE06-D3": -0.87, "ωB97M-V": -0.78}, {"member": "GaMe3", "note": "0.8 per nm²; Ga bonded to the surface's S at 2.63 Å; the search also met a lower product of a reaction, at -0.99 eV in r²SCAN+rVV10; its class is unchecked against measurements", "r²SCAN+rVV10": -0.64, "rev-vdW-DF2": -0.53, "RPBE-D3": -0.54, "HSE06-D3": -0.69, "ωB97M-V": -0.62}, {"member": "InMe3", "note": "0.8 per nm²; In bonded to the surface's S at 2.86 Å; the search also met a lower product of a reaction, at -1.31 eV in r²SCAN+rVV10; its class is unchecked against measurements", "r²SCAN+rVV10": -0.75, "rev-vdW-DF2": -0.62, "RPBE-D3": -0.6, "HSE06-D3": -0.8, "ωB97M-V": -0.78}], "agreement": {"margin": 0.05, "all methods": {"on_each_member's_sign": {"agree": 3, "disagree": 0}, "on_each_pair's_order": {"agree": 2, "disagree": 0, "too_close_to_tell": 1}}, "rev-vdW-DF2 against r²SCAN+rVV10": {"on_each_member's_sign": {"agree": 3, "disagree": 0}, "on_each_pair's_order": {"agree": 2, "disagree": 0, "too_close_to_tell": 1}, "mean_difference": 0.113, "mean_absolute_difference_as_percent_of_the_mean_size": 15.6, "mean_absolute_difference_in_changes_between_members_as_percent_of_their_mean_size": 20.0}, "RPBE-D3 against r²SCAN+rVV10": {"on_each_member's_sign": {"agree": 3, "disagree": 0}, "on_each_pair's_order": {"agree": 2, "disagree": 0, "too_close_to_tell": 1}, "mean_difference": 0.107, "mean_absolute_difference_as_percent_of_the_mean_size": 14.7, "mean_absolute_difference_in_changes_between_members_as_percent_of_their_mean_size": 53.3}, "HSE06-D3 against r²SCAN+rVV10": {"on_each_member's_sign": {"agree": 3, "disagree": 0}, "on_each_pair's_order": {"agree": 2, "disagree": 0, "too_close_to_tell": 1}, "mean_difference": -0.06, "mean_absolute_difference_as_percent_of_the_mean_size": 8.3, "mean_absolute_difference_in_changes_between_members_as_percent_of_their_mean_size": 20.0}, "ωB97M-V against r²SCAN+rVV10": {"on_each_member's_sign": {"agree": 3, "disagree": 0}, "on_each_pair's_order": {"agree": 2, "disagree": 0, "too_close_to_tell": 1}, "mean_difference": 0.0, "mean_absolute_difference_as_percent_of_the_mean_size": 2.8, "mean_absolute_difference_in_changes_between_members_as_percent_of_their_mean_size": 33.3}}}]}